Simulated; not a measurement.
{"series": "Local modes of v_Si–H_i(-3) across hosts", "what_changes": "the host", "about": "These values are gathered from the members' own records, and the series may have further members that aren't given here. A pair of members is compared in the methods that have both. The methods disagree on it if two put it in opposite orders, each by more than any stated margin, and it's otherwise too close to tell if one is within that margin. Signs are counted likewise. A percentage is null where the mean size is within the margin. Agreement between methods doesn't show that they're right.", "quantities": [{"quantity": "the harmonic wavenumber of the highest local vibrational mode of the defect's light atoms and their neighbours, in cm⁻¹", "methods_and_checks": ["Plane-wave PAW DFT in VASP, by finite displacements, in cells of 64 to 224 sites. Each method relaxes the defect itself, on one fixed lattice. A mode counts as local only outside the host's phonon bands, so a defect with none may still vibrate faster than one whose mode lies in a gap between them. Another method's value is for the mode that is highest in r²SCAN, though it may not be that method's own highest. It's r²SCAN's value times their ratio, which may be from a smaller cell or fewer k-points. A small v is a vacancy. For modes of H, r²SCAN passed a check against 43 measured lines, mostly stretches, in Si, Ge, III–V and II–VI compounds and oxides. Taking the anharmonic fundamental where one is given, it was 3.3% off on average and 12% at worst, and its changes between defects in one host were 15% off, with the right sign in all 61 that were over 3%. Ten of those stretches have only a harmonic value, which was 5% too high on average. With the same anharmonic shifts, HSE06 was about 4% off (mostly too high), PBEsol 6% (mostly too low) and RPBE 3%."], "members": [{"member": "4H-SiC", "note": "In r²SCAN it lies 207% above the host's phonon bands. The light atom with the largest share is H (93%), which is nearest to C at 1.10 Å.", "r²SCAN": 2933.0, "HSE06": 2947.0, "PBEsol": 2789.0, "RPBE": 2889.0}, {"member": "hafnon, HfSiO₄", "note": "In r²SCAN it lies 207% above the host's phonon bands. The light atom with the largest share is H (94%), which is nearest to O at 0.98 Å.", "r²SCAN": 3431.0, "HSE06": 3520.0, "PBEsol": 3060.0, "RPBE": 3171.0}, {"member": "orthorhombic Si₂N₂O", "note": "In r²SCAN it lies 160% above the host's phonon bands. The light atom with the largest share is H (94%), which is nearest to O at 1.00 Å.", "r²SCAN": 3142.0, "HSE06": 3222.0, "PBEsol": 2465.0, "RPBE": 2889.0}, {"member": "zircon, ZrSiO₄", "note": "In r²SCAN it lies 213% above the host's phonon bands. The light atom with the largest share is H (94%), which is nearest to O at 0.98 Å.", "r²SCAN": 3457.0, "HSE06": 3553.0, "PBEsol": 3124.0, "RPBE": 3245.0}, {"member": "α-quartz SiO₂", "note": "In r²SCAN it lies 83% above the host's phonon bands. The light atom with the largest share is H (91%), which is nearest to O at 1.05 Å. It's sensitive to the cell's size.", "r²SCAN": 2249.0, "PBEsol": 1749.0, "RPBE": 2181.0}, {"member": "β-Si₃N₄", "note": "In r²SCAN it lies 191% above the host's phonon bands. The light atom with the largest share is H (93%), which is nearest to N at 1.03 Å.", "r²SCAN": 3265.0, "HSE06": 3307.0, "PBEsol": 3084.0, "RPBE": 3201.0}], "agreement": {"margin": 10.0, "all methods": {"on_each_member's_sign": {"agree": 6, "disagree": 0}, "on_each_pair's_order": {"agree": 13, "disagree": 2}}, "PBEsol against r²SCAN": {"on_each_member's_sign": {"agree": 6, "disagree": 0}, "on_each_pair's_order": {"agree": 13, "disagree": 2}, "mean_difference": -368.0, "mean_absolute_difference_as_percent_of_the_mean_size": 11.9, "mean_absolute_difference_in_changes_between_members_as_percent_of_their_mean_size": 47.8}, "RPBE against r²SCAN": {"on_each_member's_sign": {"agree": 6, "disagree": 0}, "on_each_pair's_order": {"agree": 13, "disagree": 1, "too_close_to_tell": 1}, "mean_difference": -150.0, "mean_absolute_difference_as_percent_of_the_mean_size": 4.9, "mean_absolute_difference_in_changes_between_members_as_percent_of_their_mean_size": 23.4}, "HSE06 against r²SCAN": {"on_each_member's_sign": {"agree": 5, "disagree": 0}, "on_each_pair's_order": {"agree": 10, "disagree": 0}, "mean_difference": 64.2, "mean_absolute_difference_as_percent_of_the_mean_size": 2.0, "mean_absolute_difference_in_changes_between_members_as_percent_of_their_mean_size": 15.8}}}]}